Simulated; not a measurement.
{"reaction": "Rh(acac)(cod) + SiH2I2 → Rh(cod)I + SiH2IOC(CH3)(CHC(CH3)(O))", "what": "Exchange of ligands in the gas: acac on Rh changes places with I on the Si of SiH2I2.", "abbreviations": {"acac": "acetylacetonate, C5H7O2", "cod": "1,5-cyclooctadiene, C8H12"}, "about": "One reaction of two uncharged molecules in the gas. The first is a precursor for atomic layer or chemical vapour deposition, a fragment of one or the product of its earlier exchanges, and the other a co-reactant, etchant, by-product or radical that it may meet. Such reactions run where doses overlap, and are only analogues of those on a surface. The reaction was listed by rule, so the same pair may react faster in another way, and its molecules may never have been made. Each is taken as a monomer, though some, such as BH3 and many of Al's, dimerise. Formulas show which atoms are joined, and no multiple bonds.", "method": {"program": "PySCF 2.15.1, in Gaussian basis sets with density fitting. Elements beyond Kr have scalar-relativistic core potentials, and lighter ones no relativity.", "search": "The learned potential OrbMol-v2 searched each molecule's shapes, conformers and spins. It sought the path from random guesses with the bonds half made, and by drawing the free molecules together, and followed each saddle down on both sides. Isomers of one complex are taken to interconvert freely.", "structures": "The lowest few forms of each molecule and the lowest path's saddles were relaxed in ωB97X-D3(BJ), in def2-TZVP with def2-SVP on C and H. So were that path's intermediates, and the reactants' complex and the deepest one where the potential binds them by over 34 kJ/mol, in one whole spin. That functional also gave the harmonic vibrations (by finite differences), the dipoles, the Mayer bond orders and the Hirshfeld charges, whose free atoms are spherical, spin-restricted Hartree–Fock ones.", "energies": "Single points on those structures in def2-TZVPD, with no counterpoise correction. ωB97M-V is the main method, and each molecule has the spin that is lowest in it. Open shells are unrestricted, and so is a singlet saddle, pair's complex or molecule with a partly filled d shell, where ωB97X-D3(BJ) finds that lower. Those states were tested for stability only in that functional, from which the others start. The d⁰ molecules of Cr, Ru and Os were tested too, unless a doubt says otherwise, but are taken as open shells only where all four functionals prefer that by 8 kJ/mol or more, since exact exchange favours it. Other singlet molecules are restricted and untested. r²SCAN has no exact exchange, and usually puts barriers too low. Spin–orbit coupling is left out, but for the levels of free O, OH and halogen atoms, which are from separate first-order PBE0 runs in our DFT code.", "thermal_terms": "Ideal gases at 1 bar, of rigid rotors with unscaled harmonic vibrations, each in one conformer. The entropy of modes under about 100 cm⁻¹ is damped by Grimme's formula. All the methods share these terms.", "rates": "Transition-state theory from the free reactants over each saddle, with Eckart's tunnelling. That is in series with their meeting, as hard spheres 5 Å across, and with the products' parting, by detailed balance with such a meeting (or for a single product, with its falling apart at kT/h). They're forward rates, in the limit of high pressure, with any complex in a steady state. An error of 10 kJ/mol changes one eightfold at 300 °C. The shared entropies' error can be tenfold too, and isn't in the spread."}, "known_errors": ["Against measurements on small molecules, ωB97M-V missed three of our five marks. Its reaction enthalpies are off by 7 kJ/mol on average (8%) in 27 cases with no transition metal, which passed, and by 20 (24%) in 14 with one, which missed. Its 16 rates of abstraction are off threefold on average, which passed. Its 12 other rates are off twentyfold, and their changes between like cases by 106%, which missed. The worst are its only two of transition metals: Ti(NMe2)4 with NH3 is ten million times too slow, for no known reason, and Fe(CO)4 with H2, which changes spin, 20,000 times too fast. Its 20 activation energies are off by 7 kJ/mol (42%), which missed. In that order CCSD(T), which lacks that Ti case, is off by 6%, 16%, elevenfold, eightfold and 21%. Four more cases have no calculated rate. Nearly all the rates are of silanes and germanes, and none is of Mo, W, Ru, Rh or Ir, nor of an exchange between centres, a silylation, an addition to an oxo or a transfer of O.", "In 47 random cases with a rate, most of them small, a separate search from other random starts gave one over ten times higher in 1 (2%), by 300,000 times, and over ten times lower in 2.", "DFT refines only the potential's lowest saddle for a stage, unless that fails. "], "molecules": {"Rh(acac)(cod)": {"spin": "singlet", "reacting_bonds": ["Rh–O 2.05 Å, order 0.35; summed over that group's 2 donor atoms, 0.70"], "charges_e": ["Rh +0.34"], "dipole_D": 0.47, "symmetry_number": 2}, "SiH2I2": {"spin": "singlet", "reacting_bonds": ["Si–I 2.41 Å, order 1.18"], "charges_e": ["Si +0.24"], "dipole_D": 0.84, "symmetry_number": 2}, "Rh(cod)I": {"spin": "singlet", "reacting_bonds": ["Rh–I 2.56 Å, order 0.90"], "charges_e": ["Rh +0.31"], "dipole_D": 6.06, "symmetry_number": 1}, "SiH2IOC(CH3)(CHC(CH3)(O))": {"spin": "singlet", "reacting_bonds": ["Si–O 1.72 Å, order 0.88; summed over that group's 2 donor atoms, 1.44"], "charges_e": ["Si +0.33"], "dipole_D": 8.19, "symmetry_number": 1}}, "reaction_enthalpy_at_298_K_kJ_mol": {"ωB97M-V": 25.3, "PW6B95-D3(BJ)": 17.6, "PBE0-D3(BJ)": 22.0, "r²SCAN-D4": 31.3, "range": "13.7 kJ/mol, 57% of their mean size", "signs": "agree"}, "of_which_zero_point_kJ_mol": 1.4, "reaction_entropy_at_298_K_J_mol_K": 26.2, "ωB97M-V_reaction_free_energy_at_1_bar_kJ_mol": {"100 °C": 15.6, "200 °C": 13.1, "300 °C": 10.6, "400 °C": 8.2}, "paths": [{"whole_spin": "singlet", "tries": 216, "path": "The lowest found. A lower one may exist.", "stages": [{"imaginary_mode_cm-1": "61i", "enthalpy_over_the_free_reactants_at_298_K_kJ_mol": {"ωB97M-V": 35.0, "PW6B95-D3(BJ)": 33.6, "PBE0-D3(BJ)": 38.9, "r²SCAN-D4": 50.9, "range": "17.3 kJ/mol, 44% of their mean size", "signs": "agree"}, "of_which_zero_point_kJ_mol": 5.4, "entropy_at_298_K_J_mol_K": -209.2, "parting": ["Rh–O 2.12 Å, order 0.29; summed over that group's 2 donor atoms, 0.42", "Si–I 2.59 Å, order 0.88"], "forming": ["Rh–I 2.91 Å, order 0.35", "Si–O 1.85 Å, order 0.60"], "charge_on_the_first_reactants_atoms_e": 0.25, "structure_Å": "Rh 0.00 0.00 0.00; C 1.49 0.38 -4.14; H 0.72 0.39 -4.92; H 2.32 -0.24 -4.49; H 1.83 1.41 -3.96; C 0.90 -0.19 -2.87; O 0.79 0.55 -1.89; C 0.54 -1.60 -2.91; H 0.95 -2.17 -3.74; C -0.31 -2.28 -2.08; C -0.56 -3.74 -2.27; H -1.63 -3.94 -2.41; H 0.00 -4.13 -3.13; H -0.26 -4.28 -1.36; O -0.94 -1.70 -1.05; C 1.68 0.95 0.83; H 2.40 1.05 0.01; C 0.56 1.82 0.80; H 0.52 2.54 -0.02; C -0.30 2.16 2.00; H 0.22 2.90 2.65; H -1.20 2.66 1.62; C -0.72 0.91 2.80; H -0.02 0.72 3.63; H -1.69 1.09 3.27; C -0.81 -0.32 1.91; H -1.82 -0.74 1.80; C 0.26 -1.22 1.68; H -0.03 -2.23 1.38; C 1.65 -1.10 2.26; H 2.29 -1.82 1.72; H 1.65 -1.43 3.32; C 2.21 0.31 2.10; H 3.31 0.28 2.06; H 1.96 0.94 2.97; I -2.60 -3.63 0.71; Si -2.79 -1.70 -0.91; H -4.13 -1.41 -0.34; H -3.04 -2.22 -2.27; I -2.53 0.87 -1.13"}], "lowest_complexes_found": [{"what": "the products' complex", "enthalpy_over_the_free_reactants_at_298_K_kJ_mol": {"ωB97M-V": -98.3, "PW6B95-D3(BJ)": -106.1, "PBE0-D3(BJ)": -97.1, "r²SCAN-D4": -79.7, "range": "26.4 kJ/mol, 28% of their mean size", "signs": "agree"}, "entropy_at_298_K_J_mol_K": -186.3, "parting": ["Rh–O 3.57 Å, order 0.00", "Si–I 3.74 Å, order 0.06"], "forming": ["Rh–I 2.64 Å, order 0.72", "Si–O 1.72 Å, order 0.88; summed over that group's 2 donor atoms, 1.58"], "other_bonds_between_the_two": ["Rh–I 2.68 Å, order 0.54"], "charge_on_the_first_reactants_atoms_e": 0.24}]}], "rates": {"°C": [100, 200, 300, 400], "log10_rate_constant_cm3_per_molecule_and_s": {"ωB97M-V": [-22.3, -21.2, -20.4, -19.9], "PW6B95-D3(BJ)": [-22.1, -21.0, -20.3, -19.8], "PBE0-D3(BJ)": [-22.9, -21.6, -20.8, -20.2], "r²SCAN-D4": [-24.6, -22.9, -21.9, -21.1], "range": [2.5, 1.9, 1.6, 1.3]}, "ωB97M-V_log10_chance_per_collision": [-12.6, -11.5, -10.8, -10.3], "ωB97M-V_limited_at_300_°C_by": "a saddle", "ωB97M-V_tunnelling_factor_at_the_highest_saddle": [1.0, 1.0, 1.0, 1.0]}, "run_times": ["search over shapes, conformers and spins, with the learned potential OrbMol-v2 (35 atoms): 163 s on 16 vCPUs (AMD EPYC).", "ωB97X-D3(BJ) relaxations and vibrations, and single points in four functionals, in PySCF (35 atoms): 6,096 s on 16 vCPUs (AMD EPYC).", "search over shapes, conformers and spins, with the learned potential OrbMol-v2, 3 runs (5 to 22 atoms): 13 to 67 s each on 4 vCPUs (AMD EPYC, Intel Xeon).", "ωB97X-D3(BJ) relaxations and vibrations, and single points in four functionals, in PySCF (5 atoms): 118 s on 4 vCPUs (AMD EPYC).", "ωB97X-D3(BJ) relaxations and vibrations, and single points in four functionals, in PySCF, 2 runs (18 to 22 atoms): 1,119 to 3,278 s each on 8 vCPUs (AMD EPYC, Intel Xeon).", "search for a reaction's path, with the learned potential OrbMol-v2, 2 runs (40 atoms): 2,042 to 2,216 s each on 16 vCPUs (Intel Xeon).", "ωB97X-D3(BJ) saddle search and vibrations, and single points in four functionals, in PySCF (40 atoms): 9,400 s on 32 vCPUs (AMD EPYC).", "ωB97X-D3(BJ) relaxation of a complex, its vibrations, and single points in four functionals, in PySCF (40 atoms): 27,155 s on 32 vCPUs (AMD EPYC)."]}